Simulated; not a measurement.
{"material": "R-3c Al₂O₃(0001) on P6₃/mmc MoTe₂(0001)", "family": "junctions of semiconductors and insulators", "design": {"substrate": "MoTe2", "film": "Al2O3", "fit": 1}, "method": "One abrupt interface between two stoichiometric slabs in vacuum, at 0 K, with the film strained to the substrate. Indices are on the axes of each space group's standard setting. Each crystal was relaxed beforehand in r²SCAN+rVV10 in VASP. The learned potential PET-MAD ranked its faces and endings, and with D3 chose the arrangement, and but for magnetic metals and some other magnets set the film's thinning and inner displacements and each slab's far face, which DFT holds as they are. r²SCAN+rVV10 in our DFT code (PAW, 480 eV, dipole correction) relaxed up to 6 Å on each side of the interface, and the same atoms of each slab alone, for up to three pairs of endings. The values are those of the pair with the highest work of separation less the cost of its two cuts, which is the potential's less what the bare slabs gain in DFT. Band edges are those of the unstrained bulk crystals in HSE06, plus any spin–orbit shift from r²SCAN in VASP, lined up by the atoms' potentials in each slab's middle, and followed to the interface along any field there.", "check_against_measurements": {"summary": "The valence offsets were compared with published measurements on 103 pairs, whatever face was measured, and the conduction offsets on 40, many of them derived from measured gaps. They were 0.91 and 0.93 eV off (root mean square). Half of the valence offsets were within 0.38 eV, but 19 missed by over 1 eV, and the worst by 3.9 eV. Sorted afterwards, those with a face that is said to be made neutral by a partly filled plane, or with a warning of a field, did no better than predicting no change, and those with a gap of over 6 eV were about 1.2 eV off. The work and the dipole are unchecked. About a fifth of the library was added after this comparison: most of its magnets, ordered alloys and semimetals, every crystal of over 24 atoms, and those with Pr, Nd or a noble gas.", "properties": {"valence offset": {"bar": "missed, with a mean error in a change of 0.92 eV, against a bar of 0.35 and 1.76 for predicting no change", "least_change_taken_as_resolved": "0.95 eV"}, "conduction offset": {"bar": "missed, with a mean error in a change of 0.70 eV, against a bar of 0.35 and 1.42 for predicting no change", "least_change_taken_as_resolved": "0.95 eV"}}}, "known_limit": "Our DFT code often warns that a k-mesh, which is shifted off Γ, lacks the crystal's symmetry. For 107 bulk crystals with that warning, the HSE06 gaps were within 0.1 eV of VASP's. Its effect on the slabs is untested.", "warnings": ["Nothing tests how far the two crystals would react in time, or whether this interface could be grown. Other faces, endings or oxygen contents can give very different values."], "substrate": {"formula": "MoTe2", "space_group": "P6_3/mmc", "lattice_lengths_A": [3.546, 3.546, 14.239], "face": "(0001)", "cells_in_the_ending": 1, "outer_planes_before_relaxing": "Te, Mo at 1.8 Å", "on_the_relaxed_bare_face": "each element's outermost atom lies at a depth of 0.0 Å for Te and 1.8 Å for Mo", "hse06_gap_eV": 1.21, "r2scan_rvv10_gap_without_spin_orbit_coupling_eV": 0.9, "spin_orbit_coupling_included": true, "bare_ionisation_energy_eV": 5.14, "bare_electron_affinity_eV": 3.93}, "film": {"formula": "Al2O3", "space_group": "R-3c", "lattice_lengths_A": [4.749, 4.749, 12.952], "face": "(0001)", "cells_in_the_ending": 1, "outer_planes_before_relaxing": "Al, O₃ at 0.8 Å, Al at 1.7 Å, Al at 2.2 Å", "on_the_relaxed_bare_face": "each element's outermost atom lies at a depth of 0.0 Å for Al and 0.2 Å for O", "note": "The lattice lengths are the unstrained crystal's, and the bare levels the strained film's.", "hse06_gap_eV": 8.2, "r2scan_rvv10_gap_without_spin_orbit_coupling_eV": 7.18, "spin_orbit_coupling_included": false, "bare_ionisation_energy_eV": 7.31, "bare_electron_affinity_eV": -0.89}, "fit": "4 cells of Al₂O₃(0001) on 7 of MoTe₂(0001), with [2-1-10] along [5-4-10], in 76.2 Å² and 244 atoms; the film is strained by −1.2% and −1.2% in the plane and +0.7% along its normal", "values": {"valence_offset_eV": -1.89, "conduction_offset_eV": 5.1, "work_of_separation_J_per_m2": 0.47, "shortest_distance_across_A": 2.94, "interface_dipole_eV": 0.28, "alignment": "straddling (type I), with the lower conduction edge in MoTe₂ and the higher valence edge in MoTe₂"}, "standard_errors": {}, "definitions": {"valence_offset_eV": "The film's valence edge less the substrate's.", "conduction_offset_eV": "The film's conduction edge less the substrate's.", "work_of_separation_J_per_m2": "The energy to part the interface into two relaxed slabs, with the film still strained.", "shortest_distance_across_A": "The shortest distance between an atom of the substrate and one of the film.", "interface_dipole_eV": "How far joining raises the film's levels against the substrate's, from where a common vacuum level puts them."}, "search": ["the learned potential PET-MAD, with D3's dispersion, relaxed 32 placings, and has a work of separation of 0.62 J/m² for this one", "MoTe₂ ends, before relaxing and in one cell of its face, in Te, Mo at 1.8 Å", "Al₂O₃ ends, before relaxing and in one cell of its face, in Al, O₃ at 0.8 Å, Al at 1.7 Å, Al at 2.2 Å"], "other_endings": [], "bonding": "shortest distance across 2.94 Å (Al–Te, the film's atom first); contacts within 1.17 times their covalent radii and 0.7 Å of both atoms' shortest: Al–Te 3.9 per nm² at 2.94–3.00 Å", "structure": {"cell_A": [[-1.773, 9.212, 0.0], [-7.092, -6.142, 0.0], [0.0, 0.0, 57.6]], "symbols": "Te Mo Te Te Mo Te Te Mo Te Te Mo Te Te Mo Te Te Mo Te Te Mo Te Te Mo Te Te Mo Te Te Mo Te Te Mo Te Te Mo Te Te Mo Te Te Mo Te Te Mo Te Te Mo Te Te Mo Te Te Mo Te Te Mo Te Te Mo Te Te Mo Te Te Mo Te Te Mo Te Te Mo Te Te Mo Te Te Mo Te Te Mo Te Te Mo Te Al O O O Al Al O O O Al Al O O O Al Al O O O Al Al O O O Al Al O O O Al Al O O O Al Al O O O Al Al O O O Al Al O O O Al Al O O O Al Al O O O Al Al O O O Al Al O O O Al Al O O O Al Al O O O Al Al O O O Al Al O O O Al Al O O O Al Al O O O Al Al O O O Al Al O O O Al Al O O O Al Al O O O Al Al O O O Al Al O O O Al Al O O O Al Al O O O Al Al O O O Al Al O O O Al Al O O O Al Al O O O Al", "substrate_atoms": 84, "positions_from_the_learned_potential_A": [[-3.55, -2.05, 7.08], [-5.33, -1.02, 8.87], [-3.55, -2.05, 10.66], [-5.32, -1.02, 14.14], [-3.55, -2.05, 15.94], [-5.32, -1.02, 17.73], [-3.55, -2.05, 21.26], [-5.32, -1.02, 23.06], [-3.55, -2.05, 24.85], [-5.3, -1.07, 28.32], [-3.53, -2.07, 30.13], [-5.3, -1.08, 31.93], [-5.32, 1.02, 7.08], [-7.1, 2.05, 8.87], [-5.32, 1.02, 10.66], [-7.09, 2.05, 14.14], [-5.32, 1.02, 15.94], [-7.09, 2.05, 17.73], [-5.32, 1.02, 21.26], [-7.09, 2.05, 23.06], [-5.32, 1.02, 24.85], [-7.09, 2.0, 28.34], [-5.33, 0.96, 30.13], [-7.09, 2.01, 31.94], [-1.78, 1.02, 7.08], [-3.55, 2.05, 8.87], [-1.78, 1.02, 10.66], [-3.55, 2.05, 14.14], [-1.77, 1.02, 15.94], [-3.55, 2.05, 17.73], [-1.77, 1.02, 21.26], [-3.55, 2.05, 23.06], [-1.77, 1.02, 24.85], [-3.54, 2.01, 28.36], [-1.76, 0.97, 30.15], [-3.57, 1.95, 31.93], [-3.55, 4.09, 7.08], [-5.33, 5.12, 8.87], [-3.55, 4.09, 10.66], [-5.32, 5.12, 14.14], [-3.55, 4.09, 15.94], [-5.32, 5.12, 17.73], [-3.55, 4.09, 21.26], [-5.32, 5.12, 23.06], [-3.55, 4.09, 24.85], [-5.28, 5.07, 28.36], [-3.52, 4.04, 30.19], [-5.31, 5.12, 31.92], [-7.1, 4.09, 7.08], [-7.1, -4.09, 8.87], [-7.1, 4.09, 10.66], [-7.09, -4.09, 14.14], [-7.09, 4.09, 15.94], [-7.09, -4.09, 17.73], [-7.09, 4.09, 21.26], [-7.09, -4.09, 23.06], [-7.09, 4.09, 24.85], [-7.07, -4.16, 28.34], [-7.08, 4.05, 30.15], [-7.08, -4.16, 31.93], [-7.1, -2.05, 7.08], [-1.78, 5.12, 8.87], [-7.1, -2.05, 10.66], [-1.77, 5.12, 14.14], [-7.09, -2.05, 15.94], [-1.77, 5.12, 17.73], [-7.09, -2.05, 21.26], [-1.77, 5.12, 23.06], [-7.09, -2.05, 24.85], [-1.76, 5.05, 28.36], [-7.05, -2.11, 30.13], [-1.7, 5.05, 31.93], [-1.78, 7.17, 7.08], [-1.78, -1.02, 8.87], [-1.78, 7.16, 10.66], [-1.77, -1.02, 14.14], [-1.77, 7.17, 15.94], [-1.77, -1.02, 17.73], [-1.77, 7.17, 21.26], [-1.77, -1.02, 23.06], [-1.77, 7.17, 24.85], [-1.75, -1.07, 28.34], [-1.75, 7.11, 30.15], [-1.74, -1.07, 31.93], [-7.94, -1.67, 50.52], [-6.38, -2.25, 50.3], [-8.21, -0.03, 50.3], [-5.68, 0.34, 50.3], [-5.28, -1.16, 49.4], [-3.5, 3.96, 49.14], [-5.0, -2.6, 48.14], [-4.17, -0.2, 48.14], [-6.66, -0.68, 48.14], [-7.94, -1.67, 47.25], [-5.28, -1.16, 46.81], [-8.21, -0.26, 45.95], [-1.93, 3.53, 45.95], [-6.58, -2.14, 45.95], [-7.05, 0.89, 45.1], [-7.94, -1.67, 44.63], [-6.78, -0.53, 43.78], [-2.42, 4.9, 43.78], [-3.98, -0.18, 43.78], [-5.28, -1.16, 42.92], [-6.16, -3.72, 42.46], [-5.55, 0.25, 41.6], [-6.37, -2.1, 41.6], [-3.92, -1.63, 41.6], [-7.94, -1.67, 40.75], [-5.28, -1.16, 40.28], [-7.66, -3.09, 39.43], [-6.85, -0.73, 39.43], [-2.21, 4.94, 39.43], [-7.05, 0.89, 38.56], [-7.93, -1.67, 38.11], [-6.43, -2.28, 37.24], [-8.16, -0.06, 37.25], [-5.67, 0.4, 37.24], [-5.28, -1.16, 36.22], [-6.16, -3.71, 35.97], [-5.05, -2.63, 35.06], [-4.12, -0.22, 35.06], [-6.67, -0.62, 35.06], [-0.88, 4.49, 34.72], [-5.28, 6.01, 50.52], [-3.72, 5.42, 50.3], [-3.78, -1.56, 50.3], [-3.02, 8.02, 50.3], [-2.62, 6.52, 49.4], [-6.16, -3.72, 49.14], [-2.34, 5.08, 48.14], [-1.51, 7.47, 48.14], [-4.0, 7.0, 48.14], [-5.28, 6.01, 47.25], [-2.62, 6.52, 46.81], [-3.78, -1.79, 45.95], [-6.37, 5.06, 45.95], [-3.92, 5.53, 45.95], [-2.62, -0.65, 45.1], [-5.28, 6.01, 44.63], [-4.12, 7.15, 43.78], [-5.07, -2.78, 43.78], [-8.41, 1.36, 43.78], [-2.62, 6.52, 42.92], [-3.5, 3.96, 42.46], [-2.89, 7.93, 41.6], [-3.71, 5.58, 41.6], [-1.26, 6.05, 41.6], [-5.28, 6.01, 40.75], [-2.62, 6.52, 40.28], [-5.01, 4.59, 39.43], [-4.19, 6.95, 39.43], [-4.86, -2.73, 39.43], [-2.62, -0.65, 38.56], [-5.28, 6.01, 38.1], [-3.77, 5.4, 37.27], [-3.73, -1.59, 37.24], [-3.02, 8.08, 37.24], [-2.63, 6.52, 36.25], [-3.51, 3.96, 36.02], [-2.42, 5.06, 35.12], [-1.46, 7.44, 35.07], [-4.02, 7.05, 35.08], [-5.27, 5.97, 34.7], [-8.82, 2.94, 50.52], [-7.26, 2.35, 50.3], [-7.33, -4.63, 50.3], [-6.56, 4.94, 50.3], [-6.16, 3.45, 49.4], [-2.62, -0.65, 49.14], [-5.89, 2.01, 48.14], [-5.06, 4.4, 48.14], [-7.55, 3.93, 48.14], [-8.82, 2.93, 47.25], [-6.16, 3.45, 46.81], [-7.32, -4.86, 45.95], [-2.82, 8.13, 45.95], [-7.46, 2.46, 45.95], [-6.16, -3.72, 45.1], [-8.82, 2.94, 44.63], [-7.66, 4.08, 43.78], [-1.53, 0.29, 43.78], [-4.86, 4.43, 43.78], [-6.16, 3.45, 42.92], [-7.05, 0.89, 42.46], [-6.44, 4.86, 41.6], [-7.25, 2.5, 41.6], [-4.8, 2.98, 41.6], [-8.82, 2.94, 40.75], [-6.16, 3.45, 40.28], [-8.55, 1.52, 39.43], [-7.73, 3.88, 39.43], [-1.32, 0.34, 39.43], [-6.16, -3.72, 38.56], [-8.82, 2.94, 38.11], [-7.32, 2.32, 37.24], [-7.27, -4.67, 37.24], [-6.57, 5.01, 37.25], [-6.16, 3.44, 36.24], [-7.05, 0.88, 35.97], [-5.93, 1.97, 35.08], [-5.0, 4.35, 35.12], [-7.54, 3.99, 35.07], [-8.82, 2.93, 34.75], [-4.39, 1.4, 50.52], [-2.83, 0.82, 50.3], [-4.67, 3.04, 50.3], [-2.13, 3.41, 50.3], [-1.73, 1.91, 49.4], [-7.05, 0.89, 49.14], [-1.46, 0.47, 48.14], [-0.62, 2.87, 48.14], [-3.11, 2.39, 48.14], [-4.39, 1.4, 47.25], [-1.73, 1.91, 46.81], [-4.66, 2.81, 45.95], [-5.48, 0.46, 45.95], [-3.03, 0.93, 45.95], [-3.5, 3.96, 45.1], [-4.39, 1.4, 44.63], [-3.23, 2.54, 43.78], [-5.96, 1.83, 43.78], [-7.52, -3.25, 43.78], [-1.73, 1.91, 42.92], [-2.62, -0.65, 42.46], [-2.0, 3.33, 41.6], [-2.82, 0.97, 41.6], [-0.37, 1.44, 41.6], [-4.39, 1.4, 40.75], [-1.73, 1.91, 40.28], [-4.12, -0.02, 39.43], [-3.3, 2.34, 39.43], [-5.75, 1.87, 39.43], [-3.5, 3.96, 38.57], [-4.39, 1.4, 38.1], [-2.88, 0.78, 37.25], [-4.62, 3.01, 37.27], [-2.13, 3.47, 37.27], [-1.73, 1.92, 36.25], [-2.62, -0.65, 35.97], [-1.51, 0.45, 35.08], [-0.57, 2.86, 35.08], [-3.1, 2.47, 35.13], [-4.36, 1.42, 34.71]], "relaxed_positions_A": [[-3.55, -2.05, 7.08], [-5.33, -1.02, 8.87], [-3.55, -2.05, 10.66], [-5.32, -1.02, 14.14], [-3.55, -2.05, 15.94], [-5.32, -1.02, 17.73], [-3.55, -2.05, 21.26], [-5.32, -1.02, 23.06], [-3.55, -2.05, 24.85], [-5.31, -1.06, 28.3], [-3.52, -2.04, 30.11], [-5.31, -1.06, 31.91], [-5.32, 1.02, 7.08], [-7.1, 2.05, 8.87], [-5.32, 1.02, 10.66], [-7.09, 2.05, 14.14], [-5.32, 1.02, 15.94], [-7.09, 2.05, 17.73], [-5.32, 1.02, 21.26], [-7.09, 2.05, 23.06], [-5.32, 1.02, 24.85], [-7.1, 2.02, 28.32], [-5.35, 0.97, 30.11], [-7.09, 2.02, 31.94], [-1.78, 1.02, 7.08], [-3.55, 2.05, 8.87], [-1.78, 1.02, 10.66], [-3.55, 2.05, 14.14], [-1.77, 1.02, 15.94], [-3.55, 2.05, 17.73], [-1.77, 1.02, 21.26], [-3.55, 2.05, 23.06], [-1.77, 1.02, 24.85], [-3.54, 2.02, 28.36], [-1.75, 0.97, 30.14], [-3.58, 1.96, 31.91], [-3.55, 4.09, 7.08], [-5.33, 5.12, 8.87], [-3.55, 4.09, 10.66], [-5.32, 5.12, 14.14], [-3.55, 4.09, 15.94], [-5.32, 5.12, 17.73], [-3.55, 4.09, 21.26], [-5.32, 5.12, 23.06], [-3.55, 4.09, 24.85], [-5.29, 5.08, 28.36], [-3.53, 4.05, 30.18], [-5.32, 5.14, 31.9], [-7.1, 4.09, 7.08], [-7.1, -4.09, 8.87], [-7.1, 4.09, 10.66], [-7.09, -4.09, 14.14], [-7.09, 4.09, 15.94], [-7.09, -4.09, 17.73], [-7.09, 4.09, 21.26], [-7.09, -4.09, 23.06], [-7.09, 4.09, 24.85], [-7.08, -4.15, 28.32], [-7.09, 4.05, 30.14], [-7.08, -4.15, 31.94], [-7.1, -2.05, 7.08], [-1.78, 5.12, 8.87], [-7.1, -2.05, 10.66], [-1.77, 5.12, 14.14], [-7.09, -2.05, 15.94], [-1.77, 5.12, 17.73], [-7.09, -2.05, 21.26], [-1.77, 5.12, 23.06], [-7.09, -2.05, 24.85], [-1.76, 5.07, 28.36], [-7.05, -2.12, 30.11], [-1.7, 5.06, 31.91], [-1.78, 7.17, 7.08], [-1.78, -1.02, 8.87], [-1.78, 7.16, 10.66], [-1.77, -1.02, 14.14], [-1.77, 7.17, 15.94], [-1.77, -1.02, 17.73], [-1.77, 7.17, 21.26], [-1.77, -1.02, 23.06], [-1.77, 7.17, 24.85], [-1.74, -1.05, 28.32], [-1.76, 7.14, 30.14], [-1.75, -1.05, 31.94], [-7.94, -1.65, 50.53], [-6.38, -2.24, 50.31], [-8.22, -0.01, 50.31], [-5.68, 0.36, 50.31], [-5.28, -1.14, 49.41], [-3.51, 3.98, 49.15], [-5.01, -2.58, 48.15], [-4.18, -0.19, 48.15], [-6.66, -0.66, 48.15], [-7.94, -1.65, 47.27], [-5.28, -1.14, 46.82], [-8.21, -0.24, 45.96], [-1.94, 3.55, 45.96], [-6.58, -2.12, 45.96], [-7.06, 0.91, 45.11], [-7.94, -1.65, 44.64], [-6.78, -0.51, 43.79], [-2.42, 4.92, 43.79], [-3.98, -0.16, 43.79], [-5.28, -1.14, 42.94], [-6.17, -3.7, 42.47], [-5.55, 0.27, 41.61], [-6.37, -2.08, 41.61], [-3.92, -1.61, 41.61], [-7.94, -1.65, 40.76], [-5.28, -1.14, 40.29], [-7.67, -3.07, 39.44], [-6.85, -0.71, 39.44], [-2.21, 4.96, 39.44], [-7.05, 0.89, 38.58], [-7.94, -1.65, 38.12], [-6.43, -2.27, 37.25], [-8.16, -0.04, 37.26], [-5.69, 0.42, 37.26], [-5.28, -1.14, 36.23], [-6.15, -3.68, 35.97], [-5.04, -2.6, 35.07], [-4.13, -0.2, 35.07], [-6.67, -0.61, 35.07], [-0.88, 4.5, 34.74], [-5.28, 6.02, 50.53], [-3.72, 5.44, 50.31], [-3.79, -1.54, 50.31], [-3.02, 8.03, 50.31], [-2.62, 6.54, 49.41], [-6.17, -3.7, 49.15], [-2.35, 5.1, 48.15], [-1.52, 7.49, 48.15], [-4.0, 7.02, 48.15], [-5.28, 6.02, 47.27], [-2.62, 6.54, 46.82], [-3.78, -1.77, 45.96], [-6.37, 5.08, 45.96], [-3.92, 5.55, 45.96], [-2.62, -0.63, 45.11], [-5.28, 6.02, 44.64], [-4.12, 7.17, 43.79], [-5.08, -2.76, 43.79], [-8.42, 1.38, 43.79], [-2.62, 6.54, 42.94], [-3.51, 3.98, 42.47], [-2.89, 7.95, 41.61], [-3.71, 5.59, 41.61], [-1.26, 6.06, 41.61], [-5.28, 6.02, 40.76], [-2.62, 6.54, 40.29], [-5.01, 4.61, 39.44], [-4.19, 6.97, 39.44], [-4.87, -2.72, 39.44], [-2.64, -0.62, 38.58], [-5.28, 6.02, 38.12], [-3.77, 5.41, 37.28], [-3.72, -1.57, 37.25], [-2.98, 8.12, 37.21], [-2.63, 6.52, 36.24], [-3.51, 3.98, 36.03], [-2.42, 5.07, 35.12], [-1.46, 7.44, 35.09], [-4.03, 7.07, 35.09], [-5.28, 5.99, 34.72], [-8.83, 2.95, 50.53], [-7.27, 2.37, 50.31], [-7.33, -4.62, 50.31], [-6.57, 4.96, 50.31], [-6.17, 3.46, 49.41], [-2.62, -0.63, 49.15], [-5.89, 2.03, 48.15], [-5.06, 4.42, 48.15], [-7.55, 3.94, 48.15], [-8.83, 2.95, 47.27], [-6.17, 3.46, 46.82], [-7.33, -4.85, 45.96], [-2.82, 8.15, 45.96], [-7.47, 2.48, 45.96], [-6.17, -3.7, 45.11], [-8.83, 2.95, 44.64], [-7.67, 4.1, 43.79], [-1.53, 0.31, 43.79], [-4.87, 4.45, 43.79], [-6.17, 3.46, 42.94], [-7.05, 0.91, 42.47], [-6.44, 4.88, 41.61], [-7.26, 2.52, 41.61], [-4.81, 2.99, 41.61], [-8.83, 2.95, 40.76], [-6.17, 3.46, 40.29], [-8.56, 1.54, 39.44], [-7.74, 3.9, 39.44], [-1.32, 0.35, 39.44], [-6.16, -3.69, 38.58], [-8.83, 2.95, 38.17], [-7.36, 2.36, 37.21], [-7.28, -4.69, 37.21], [-6.57, 5.03, 37.26], [-6.15, 3.47, 36.24], [-7.04, 0.88, 35.97], [-5.93, 1.99, 35.09], [-4.99, 4.38, 35.12], [-7.53, 4.02, 35.08], [-8.83, 2.95, 35.3], [-4.4, 1.42, 50.53], [-2.84, 0.83, 50.31], [-4.67, 3.06, 50.31], [-2.14, 3.43, 50.31], [-1.74, 1.93, 49.41], [-7.06, 0.91, 49.15], [-1.46, 0.49, 48.15], [-0.63, 2.88, 48.15], [-3.12, 2.41, 48.15], [-4.4, 1.42, 47.27], [-1.74, 1.93, 46.82], [-4.67, 2.83, 45.96], [-5.48, 0.48, 45.96], [-3.03, 0.95, 45.96], [-3.51, 3.98, 45.11], [-4.4, 1.42, 44.64], [-3.24, 2.56, 43.79], [-5.97, 1.85, 43.79], [-7.53, -3.23, 43.79], [-1.74, 1.93, 42.94], [-2.62, -0.63, 42.47], [-2.01, 3.34, 41.61], [-2.82, 0.99, 41.61], [-0.38, 1.46, 41.61], [-4.4, 1.42, 40.76], [-1.74, 1.93, 40.29], [-4.12, 0.0, 39.44], [-3.31, 2.36, 39.44], [-5.76, 1.89, 39.44], [-3.51, 3.98, 38.6], [-4.4, 1.42, 38.12], [-2.89, 0.8, 37.26], [-4.62, 3.03, 37.28], [-2.13, 3.49, 37.28], [-1.75, 1.94, 36.24], [-2.65, -0.63, 35.97], [-1.54, 0.47, 35.09], [-0.57, 2.88, 35.09], [-3.11, 2.49, 35.13], [-4.37, 1.44, 34.73]], "largest_force_eV_per_A": 0.077}, "run_times": ["structure search with the learned potential PET-MAD and D3 (244 atoms): 745 s on 16 vCPUs (AMD EPYC).", "r²SCAN+rVV10 potentials and edges of a bulk crystal in our DFT code, 2 runs (6 to 10 atoms): 4 to 8 s each on 16 vCPUs (AMD EPYC).", "HSE06 band edges of a bulk crystal in our DFT code, 2 runs (6 to 10 atoms): 20 to 31 s each on 16 vCPUs (Intel Xeon).", "r²SCAN+rVV10 relaxation of a slab in our DFT code, 3 runs (84 to 244 atoms): 77 to 1,366 s each on 16 vCPUs (AMD EPYC, Intel Xeon).", "r²SCAN+rVV10 single point of a slab in our DFT code (244 atoms): 466 s on 60 vCPUs (Intel Xeon).", "r²SCAN+rVV10 single point of a slab in our DFT code, 2 runs (84 to 160 atoms): 107 to 139 s each on 16 vCPUs (AMD EPYC, Intel Xeon)."]}